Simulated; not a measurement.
{"series": "The size of Pt on a site of In in crystals with a gap, at the charge +1", "what_changes": "the host", "about": "These values are gathered from the members' own records, and the series may have further members that aren't given here. A pair of members is compared in the methods that have both. The methods disagree on it if two put it in opposite orders, each by more than any stated margin, and it's otherwise too close to tell if one is within that margin. Signs are counted likewise. A percentage is null where the mean size is within the margin. Agreement between methods doesn't show that they're right.", "quantities": [{"quantity": "the relaxation volume with the Fermi level tied to the conduction band's edge, in Å³", "methods_and_checks": ["Plane-wave PAW DFT, from supercells' stresses, with each method on its own lattice. Against measurements, and as a share of their mean size, HSE06 missed the volumes of 12 dopants in Si, Ge, GaAs and diamond by 20% on average, the pressure shifts of 16 levels in Si, Ge, GaAs and InP by 19%, and the traceless dipoles of 6 defects in Si and diamond by 26%, with every clear sign right. Most of those levels' shifts are largely the band's own. No other host was checked, and so no oxide or nitride."], "members": [{"member": "bixbyite In2O3", "HSE06": 0.2, "DD-r²SCAN": 0.3, "r²SCAN": 0.4}, {"member": "zinc-blende InP", "HSE06": 1.4, "DD-r²SCAN": 1.2, "r²SCAN": 0.7}], "agreement": {"margin": 0.7, "all methods": {"on_each_member's_sign": {"agree": 0, "disagree": 0, "too_close_to_tell": 2}, "on_each_pair's_order": {"agree": 0, "disagree": 0, "too_close_to_tell": 1}}, "DD-r²SCAN against HSE06": {"on_each_member's_sign": {"agree": 1, "disagree": 0, "too_close_to_tell": 1}, "on_each_pair's_order": {"agree": 1, "disagree": 0}, "mean_difference": -0.05, "mean_absolute_difference_as_percent_of_the_mean_size": 18.7, "mean_absolute_difference_in_changes_between_members_as_percent_of_their_mean_size": 25.0}, "r²SCAN against HSE06": {"on_each_member's_sign": {"agree": 0, "disagree": 0, "too_close_to_tell": 2}, "on_each_pair's_order": {"agree": 0, "disagree": 0, "too_close_to_tell": 1}, "mean_difference": -0.25, "mean_absolute_difference_as_percent_of_the_mean_size": 56.2, "mean_absolute_difference_in_changes_between_members_as_percent_of_their_mean_size": 75.0}}}]}